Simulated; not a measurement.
{"property": "how strain changes a point defect's energies", "host": "diamond", "formula": "C", "defect": "B on a site of C paired with O on a site of C", "symbol": "B_C–O_C", "method": "Plane-wave PAW DFT, in a supercell of 256 sites with one k-point away from Γ, Gaussian smearing of 0.01 eV and no symmetry, at 0 K and without vibrations, dispersion or spin–orbit coupling. Each charge starts from its own lowest site, structure and spin, which a search of many sites, rebonded shapes and random moves had found in r²SCAN and HSE06, without strain and with an older build. Other low shapes or spins were tried again here, and any that came lower was taken. HSE06 relaxed the atoms to 0.005 eV/Å without strain, and to 0.01 at each strain of the series. DD-r²SCAN and r²SCAN each moved the atoms again, without strain. Each method has its own lattice and elastic constants, and its cutoff's middle is 510 eV in HSE06, 570 eV in DD-r²SCAN and 570 eV in r²SCAN. DD-r²SCAN is a dielectric-dependent global hybrid on r²SCAN, whose 17.3% of exact exchange is the inverse of r²SCAN's optical permittivity. G₀W₀ gives only the slope of the host's gap, on r²SCAN's orbitals and lattice and among 6×6×6 k-points. Each relaxed cell was searched for lower electronic states, with an open shell's net spin held. A strained one starts from the unstrained structure and magnetic order, so another form may come lower under strain. Dipoles come from the stress less the perfect supercell's, averaged over the defect's own symmetry. Charged formation energies have Kumagai and Oba's correction, with r²SCAN's static permittivity and its slope in the strain. Their dipoles take the band edge's own slope, in place of the program's estimated offset.", "known_error": "Against measurements, and as a share of their mean size, HSE06 missed the volumes of 12 dopants in Si, Ge, GaAs and diamond by 20% on average, the pressure shifts of 16 levels in Si, Ge, GaAs and InP by 19%, and the traceless dipoles of 6 defects in Si and diamond by 26%, with every clear sign right. Most of those levels' shifts are largely the band's own. No other host was checked, and so no oxide or nitride.", "definitions": "Strain and stress are positive in tension. The conventional cell's a lies along x and its b in the plane of x and y, and tensors are listed as xx, yy, zz, yz, xz and xy. The elastic dipole is minus the formation energy's slope in the strain, with the atoms' chemical potentials fixed. The relaxation volume is that energy's slope in the pressure, where 1 Å³ is 6.24 meV/GPa. It's the crystal's change of volume at a fixed number of sites. An atom's listed neighbours are only its nearest, and may leave out bonds that are over about a tenth longer. A charged defect's values depend on where its electrons go, and have the Fermi level tied to the valence band's top unless they name the conduction band. Where a strain splits either edge, dipoles and slopes take its mean, while the series takes the highest valence state and the lowest conduction one. Under biaxial strain the crystal is a film on the named plane with a free face, and under uniaxial stress a bar along the named direction with free sides, both by linear elasticity. Slopes are for the printed orientation under each equivalent plane or direction. The series takes at each sign the one that lowers the energy most, as if the defect could turn. Each charge is oriented and turned by itself, so the difference of two charges' printed slopes needn't be a level's.", "notes": ["At the charge -1: Another spin lay close in the search, so the spin is uncertain.", "By the search it can also take the charge -2, at which it wasn't strained."], "host_crystal": {"space_group": "Fd-3m", "a_b_c_Å": {"HSE06": [3.546, 3.546, 3.546], "DD-r²SCAN": [3.546, 3.546, 3.546], "r²SCAN": [3.56, 3.56, 3.56]}, "volume_per_atom_Å3": {"HSE06": 5.57, "DD-r²SCAN": 5.57, "r²SCAN": 5.64}, "bulk_modulus_GPa": {"HSE06": 470, "DD-r²SCAN": 471, "r²SCAN": 451}, "elastic_constants_in_HSE06_GPa": {"C11": 1138, "C12": 137, "C44": 609}, "band_gap_eV": {"HSE06": 5.33, "DD-r²SCAN": 5.62, "r²SCAN": 4.36}, "gap_under_pressure_meV_per_GPa": {"HSE06": 5.3, "DD-r²SCAN": 5.5, "r²SCAN": 5.2, "G₀W₀": 6.2}, "dipole_to_add_per_unit_charge_for_the_conduction_band_in_HSE06_eV": [2.5, 2.5, 2.5, 0.0, 0.0, 0.0]}, "states": [{"charge": 1, "net_spin_μB": 0, "structure_in_HSE06": {"point_group_within_0.04_Å": "3m", "in_words": "One O has 3 C at 1.60 Å and 1 B at 1.69 Å, and lies on a site of C, which in the perfect crystal has 4 neighbours at a mean 1.53 Å. One B has 3 C at 1.55 Å and 1 O at 1.69 Å, and lies on a site of C, which in the perfect crystal has 4 neighbours at a mean 1.53 Å.", "nearest_atoms_Å": ["O -0.49 0.49 -0.49", "B 0.49 -0.49 0.49", "C 1.34 -1.34 -0.49", "C -0.49 -1.34 1.34", "C 1.34 0.49 1.34", "C 0.48 1.39 -1.39", "C -1.39 -0.48 -1.39", "C -1.39 1.39 0.48"]}, "Bader_charges_and_volumes_in_HSE06": "O -0.99 e and 7.4 Å³; B +2.02 e and 1.9 Å³", "elastic_dipole_eV": {"HSE06": [8.0, 8.0, 8.0, 0.8, -0.8, 0.8], "DD-r²SCAN": [8.2, 8.2, 8.2, 0.9, -0.9, 0.9], "r²SCAN": [8.4, 8.4, 8.4, 1.2, -1.2, 1.2]}, "relaxation_volume_Å3": {"HSE06": 2.7, "DD-r²SCAN": 2.8, "r²SCAN": 3.0}, "relaxation_volume_with_the_Fermi_level_at_the_conduction_band_Å3": {"HSE06": 3.6, "DD-r²SCAN": 3.7, "r²SCAN": 3.8}, "slopes_of_the_formation_energy": {"meV_per_%_of_biaxial_strain": {"(0 0 1), (0 1 0), (1 0 0)": {"HSE06": -140, "DD-r²SCAN": -145, "r²SCAN": -151}}, "meV_per_%_of_strain_under_uniaxial_stress": {"[1 1 0], [1 0 -1], [0 1 1]": {"HSE06": -77, "DD-r²SCAN": -81, "r²SCAN": -86}, "[1 -1 0], [1 0 1], [0 1 -1]": {"HSE06": -62, "DD-r²SCAN": -63, "r²SCAN": -62}}}}, {"charge": 0, "net_spin_μB": 1, "structure_in_HSE06": {"point_group_within_0.04_Å": "m", "in_words": "One O has 2 C at 1.48 Å and 1 B at 1.58 Å, and lies 0.27 Å from a site of C, which in the perfect crystal has 4 neighbours at a mean 1.53 Å. One B has 3 C at 1.55 to 1.57 Å and 1 O at 1.58 Å, and lies on a site of C, which in the perfect crystal has 4 neighbours at a mean 1.53 Å. The largest moments, in μB, are 0.52 on C and 0.10 on O.", "nearest_atoms_Å": ["O -0.40 0.54 -0.40", "B 0.40 -0.54 0.40", "C 0.40 1.29 -1.39", "C -1.39 1.29 0.40", "C 1.29 0.37 1.29", "C 1.26 -1.44 -0.56", "C -0.56 -1.44 1.26", "C -1.57 -0.73 -1.57"]}, "Bader_charges_and_volumes_in_HSE06": "O -1.17 e and 7.5 Å³; B +2.04 e and 1.8 Å³", "elastic_dipole_eV": {"HSE06": [9.7, 13.6, 9.7, 8.5, 6.2, 8.5], "DD-r²SCAN": [9.9, 13.8, 9.9, 8.6, 6.3, 8.6], "r²SCAN": [9.8, 13.4, 9.8, 8.3, 6.0, 8.3]}, "relaxation_volume_Å3": {"HSE06": 3.8, "DD-r²SCAN": 3.8, "r²SCAN": 3.9}, "slopes_of_the_formation_energy": {"meV_per_%_of_biaxial_strain": {"(0 0 1), (1 0 0)": {"HSE06": -210, "DD-r²SCAN": -214, "r²SCAN": -210}, "(0 1 0)": {"HSE06": -162, "DD-r²SCAN": -167, "r²SCAN": -166}}, "meV_per_%_of_strain_under_uniaxial_stress": {"[1 1 0], [0 1 1]": {"HSE06": -190, "DD-r²SCAN": -193, "r²SCAN": -188}, "[1 -1 0], [0 1 -1]": {"HSE06": -18, "DD-r²SCAN": -19, "r²SCAN": -20}, "[1 0 -1]": {"HSE06": -17, "DD-r²SCAN": -19, "r²SCAN": -22}, "[1 0 1]": {"HSE06": -143, "DD-r²SCAN": -146, "r²SCAN": -142}}}}, {"charge": -1, "net_spin_μB": 0, "structure_in_HSE06": {"point_group_within_0.04_Å": "m", "in_words": "One O has 1 C at 1.36 Å and 1 B at 1.47 Å, and lies 0.32 Å from a site of C, which in the perfect crystal has 4 neighbours at a mean 1.53 Å. One B has 1 O at 1.47 Å and 3 C at 1.56 to 1.60 Å, and lies on a site of C, which in the perfect crystal has 4 neighbours at a mean 1.53 Å. The largest moments, in μB, are -0.49 on C and 0.49 on C.", "nearest_atoms_Å": ["O -0.33 0.46 -0.46", "B 0.33 -0.46 0.46", "C 0.35 1.30 -1.30", "C 1.19 -1.40 -0.43", "C 1.19 0.43 1.40", "C -0.66 -1.36 1.36", "C -1.67 -0.64 -1.44", "C -1.67 1.44 0.64"]}, "Bader_charges_and_volumes_in_HSE06": "O -1.27 e and 7.8 Å³; B +2.08 e and 1.7 Å³", "elastic_dipole_eV": {"HSE06": [23.0, 12.8, 12.8, 10.5, -3.0, 3.0], "DD-r²SCAN": [23.5, 12.9, 12.9, 10.7, -3.0, 3.0], "r²SCAN": [22.6, 12.3, 12.3, 10.5, -2.9, 2.9]}, "relaxation_volume_Å3": {"HSE06": 5.5, "DD-r²SCAN": 5.6, "r²SCAN": 5.6}, "relaxation_volume_with_the_Fermi_level_at_the_conduction_band_Å3": {"HSE06": 4.7, "DD-r²SCAN": 4.7, "r²SCAN": 4.8}, "slopes_of_the_formation_energy": {"meV_per_%_of_biaxial_strain": {"(0 0 1), (0 1 0)": {"HSE06": -327, "DD-r²SCAN": -335, "r²SCAN": -322}, "(1 0 0)": {"HSE06": -200, "DD-r²SCAN": -205, "r²SCAN": -198}}, "meV_per_%_of_strain_under_uniaxial_stress": {"[1 1 0], [1 0 -1]": {"HSE06": -192, "DD-r²SCAN": -197, "r²SCAN": -188}, "[1 -1 0], [1 0 1]": {"HSE06": -132, "DD-r²SCAN": -135, "r²SCAN": -130}, "[0 1 1]": {"HSE06": -205, "DD-r²SCAN": -209, "r²SCAN": -204}, "[0 1 -1]": {"HSE06": 7, "DD-r²SCAN": 6, "r²SCAN": 9}}}}], "levels": [{"transition": "(+1/0)", "above_the_valence_band_eV": {"HSE06": 1.32, "DD-r²SCAN": 1.31, "r²SCAN": 0.78}, "growth_of_its_distance_from_the_valence_band_meV_per_GPa": {"HSE06": 6, "DD-r²SCAN": 6, "r²SCAN": 6}, "growth_of_its_distance_from_the_conduction_band_meV_per_GPa": {"HSE06": -1, "DD-r²SCAN": -1, "r²SCAN": 0}}, {"transition": "(0/-1)", "above_the_valence_band_eV": {"HSE06": 3.57, "DD-r²SCAN": 3.55, "r²SCAN": 2.83}, "growth_of_its_distance_from_the_valence_band_meV_per_GPa": {"HSE06": 11, "DD-r²SCAN": 11, "r²SCAN": 11}, "growth_of_its_distance_from_the_conduction_band_meV_per_GPa": {"HSE06": -6, "DD-r²SCAN": -6, "r²SCAN": -5}}], "agreement_of_the_methods": "Each of the defect's volumes and slopes has 3 methods. Of the 23 that aren't close to zero, they agree on every sign, and their range is a median 4% of the largest size. They agree on the order of the charges' volumes.", "series_in_HSE06": {"hydrostatic_pressure": {"volume_change_%": [-1.5, 0.0, 1.5], "pressure_GPa": [7.27, 0.0, -6.85], "band_gap_eV": [5.366, 5.328, 5.291], "charge_+1": {"change_in_formation_energy_meV": [120, 0, -121], "the_same_at_the_conduction_band_meV": [158, 0, -158], "mean_distance_from_O_to_its_3_nearest_C_Å": [1.594, 1.605, 1.615], "mean_distance_from_B_to_its_3_nearest_C_Å": [1.544, 1.551, 1.558]}, "charge_0": {"change_in_formation_energy_meV": [166, 0, -165], "mean_distance_from_O_to_its_2_nearest_C_Å": [1.468, 1.475, 1.481], "mean_distance_from_B_to_its_3_nearest_C_Å": [1.556, 1.563, 1.571]}, "charge_-1": {"change_in_formation_energy_meV": [243, 0, -242], "mean_distance_from_O_to_its_1_nearest_C_Å": [1.36, 1.363, 1.366], "mean_distance_from_B_to_its_1_nearest_O_Å": [1.459, 1.465, 1.471]}, "(+1/0)_above_the_valence_band_eV": [1.362, 1.316, 1.272], "(0/-1)_above_the_valence_band_eV": [3.649, 3.572, 3.496]}, "biaxial_strain_on_(0 0 1)_unless_another_is_named": {"strain_%": [-2.0, -1.0, 0.0, 1.0, 2.0], "stress_GPa": [-26.73, -12.88, 0.0, 11.97, 23.08], "volume_change_per_unit_strain": 1.76, "band_gap_eV": [5.069, 5.2, 5.328, 4.952, 4.591], "rise_of_the_valence_top_beyond_its_mean_slope_meV": [146, 69, 0, 130, 254], "what_spin–orbit_coupling_would_add_to_that_rise_meV": [0, 0, 0, -5, -5], "charge_+1": {"change_in_formation_energy_meV": [407, 206, 0, -17, -49], "the_same_at_the_conduction_band_meV": [148, 77, 0, -393, -786], "mean_distance_from_O_to_its_3_nearest_C_Å": [1.581, 1.593, 1.605, 1.616, 1.628], "mean_distance_from_B_to_its_3_nearest_C_Å": [1.535, 1.543, 1.551, 1.559, 1.566]}, "charge_0": {"plane": ["(0 1 0)", "(0 1 0)", null, "(0 0 1)", "(0 0 1)"], "change_in_formation_energy_meV": [299, 156, 0, -216, -444], "mean_distance_from_O_to_its_2_nearest_C_Å": [1.45, 1.463, 1.475, 1.48, 1.486], "mean_distance_from_B_to_its_3_nearest_C_Å": [1.547, 1.555, 1.563, 1.572, 1.581]}, "charge_-1": {"plane": ["(1 0 0)", "(1 0 0)", null, "(0 0 1)", "(0 0 1)"], "change_in_formation_energy_meV": [224, 123, 0, -463, -933], "mean_distance_from_O_to_its_1_nearest_C_Å": [1.35, 1.357, 1.363, 1.365, 1.367], "mean_distance_from_B_to_its_1_nearest_O_Å": [1.44, 1.452, 1.465, 1.469, 1.473]}, "(+1/0)_above_the_valence_band_eV": [1.208, 1.267, 1.316, 1.117, 0.921], "(0/-1)_above_the_valence_band_eV": [3.497, 3.54, 3.572, 3.326, 3.083]}, "uniaxial_stress_along_[1 1 0]_unless_another_is_named": {"strain_%": [-1.0, 0.0, 1.0], "stress_GPa": [-12.67, 0.0, 11.93], "volume_change_per_unit_strain": 0.87, "band_gap_eV": [5.247, 5.328, 5.13], "rise_of_the_valence_top_beyond_its_mean_slope_meV": [52, 0, 63], "what_spin–orbit_coupling_would_add_to_that_rise_meV": [-4, 0, -4], "charge_+1": {"direction": ["[1 -1 0]", null, "[1 1 0]"], "change_in_formation_energy_meV": [109, 0, -20], "the_same_at_the_conduction_band_meV": [28, 0, -218], "mean_distance_from_O_to_its_3_nearest_C_Å": [1.604, 1.605, 1.616], "mean_distance_from_B_to_its_3_nearest_C_Å": [1.55, 1.551, 1.558]}, "charge_0": {"direction": ["[1 0 -1]", null, "[1 1 0]"], "change_in_formation_energy_meV": [16, 0, -194], "mean_distance_from_O_to_its_2_nearest_C_Å": [1.464, 1.475, 1.477], "mean_distance_from_B_to_its_3_nearest_C_Å": [1.557, 1.563, 1.57]}, "charge_-1": {"direction": ["[0 1 -1]", null, "[0 1 1]"], "change_in_formation_energy_meV": [-60, 0, -275], "mean_distance_from_O_to_its_1_nearest_C_Å": [1.358, 1.363, 1.365], "mean_distance_from_B_to_its_1_nearest_O_Å": [1.454, 1.465, 1.467]}, "(+1/0)_above_the_valence_band_eV": [1.222, 1.316, 1.142], "(0/-1)_above_the_valence_band_eV": [3.496, 3.572, 3.491]}}, "run_times": ["HSE06 relaxation and search for lower states of the perfect supercell, in the DFT code (256 atoms): 982 s on 8 vCPUs (AMD EPYC).", "HSE06 relaxation and search for lower states, in the DFT code, 3 runs (256 atoms): 25 to 27 s each on one H100.", "HSE06 relaxations and searches for lower states under strain of the perfect supercell, in the DFT code, 5 runs (256 atoms): 34 to 77 s each on one H200.", "HSE06 relaxations and searches for lower states under strain, in the DFT code, 3 runs (256 atoms): 179 to 190 s each on one H100.", "HSE06 relaxations and searches for lower states under strain of the perfect supercell, in the DFT code, 4 runs (256 atoms): 41 to 68 s each on one H100.", "r²SCAN relaxation and search for lower states of the perfect supercell, in the DFT code (256 atoms): 198 s on 8 vCPUs (AMD EPYC).", "r²SCAN relaxation, in the DFT code, 2 runs (256 atoms): 70 to 97 s each on 8 vCPUs (AMD EPYC).", "HSE06 relaxation, in the DFT code, 2 runs (256 atoms): 15 to 26 s each on one H100.", "DD-r²SCAN relaxation and search for lower states of the perfect supercell, in the DFT code (256 atoms): 31 s on one H200.", "DD-r²SCAN relaxation and search for lower states, in the DFT code, 3 runs (256 atoms): 30 to 36 s each on one H100.", "r²SCAN relaxation and search for lower states, in the DFT code, 3 runs (256 atoms): 205 to 609 s each on 8 vCPUs (AMD EPYC, Intel Xeon)."]}